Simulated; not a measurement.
{"subject": "Segregation of Y to the Σ13 (510)[001] symmetric tilt boundary of Mo (bcc)", "series": ["Guests at the Σ13 (510)[001] symmetric tilt boundary of Mo (bcc), in which the guest changes", "Y at the grain boundaries of Mo (bcc), in which the boundary changes", "Y at the Σ13 (510)[001] symmetric tilt boundary of bcc metals, in which the host changes"], "method": "Plane-wave PAW r²SCAN, at a cutoff of 450 eV, with no spin–orbit coupling, zero-point energy or entropy. The periodic cell has 126 sites and one guest for every 0.76 nm² of the boundary, 9.3 Å from its images. Its size is fixed, and its second boundary, whose atoms are held, is 13.2 Å away. The learned potential PET-MAD proposed forms at the boundary from 22 starts. r²SCAN relaxed 5 of those forms, mostly the likeliest to be lowest. The perfect crystal, in a cell of 128 sites, was searched likewise. The starts had the guest both on sites and in holes, and an atom that it replaces goes to the perfect crystal. A guest beside a vacancy wasn't tried, and a large one may lie lower there. Relaxations ran to 0.015 eV/Å, looser than the program's default, on 6 k-points with a Gaussian smearing of 0.25 eV. Each energy is a single point on 30 k-points, at a smearing of 0.15 eV, with a search for lower electronic states, extrapolated to no smearing. In those the program solves a few k-points and interpolates to the rest, which isn't its default, and the search's trials take a coarser mesh. The other cells' meshes are about as dense. The other methods are such single points on r²SCAN's lowest structures, scaled to their own volume of Mo: PBEsol (300 eV, lengths × 0.9932) and RPBE (300 eV, lengths × 1.008). Neighbours are an element's atoms up to 1.25 times as far as its nearest. A segregation energy is a form's energy less that of the guest's lowest form in the perfect crystal, so a negative one means that the boundary binds it. Whether the guest would dissolve or precipitate isn't tested.", "known_errors": "In our tests on 14 cases in metals, twice the area moved the lowest segregation energy by 0.04 eV on average (6% of the mean size, and at most 0.20 eV), and the change in the work of separation by 0.05 eV on average (5% of the mean size, and at most 0.39 eV). Harder searches on other potentials found a form over 0.05 eV lower, in the bulk or at the boundary, in none of 40 random cases, and on the faces in 1 of 40.", "lab_check": "This sort missed its lab check, of segregation energies in metals. Differences between guests' enthalpies in one metal were off by 0.43 eV, or 139% of their measured size. The median of three of our higher-energy boundaries stood for a polycrystal. Ours is the lowest site's energy at 0 K, while a measurement is made hot, and averages over many sites.", "clean_boundary": {"method": "r²SCAN", "crystal": "bcc", "sigma": 13, "disorientation_deg": 22.62, "energy_J_m2": 1.951, "excess_volume_A": 0.21, "work_of_separation_J_m2": 4.9, "roomiest_hole_radius_A": 2.31, "roomiest_hole_radius_in_the_bulk_A": 1.76, "repeat_in_coincidence_cells": 1, "found_by": "A search of 3,068 trials on interatomic potentials, ranked by the learned PET-MAD, varied the grains' slide, the boundary's number of atoms and its repeat, at the crystal's composition. r²SCAN relaxed the lowest candidates, and this is the lowest of those that ended soundly, or the simplest that ties with it."}, "in_the_perfect_crystal": [{"form": "in place of Mo", "r²SCAN": {"site_without_the_guest": {"neighbours": "14 Mo at a mean 2.91 Å", "Voronoi_volume_A3": 15.6}, "guest_to_neighbours_A": {"Mo": [2.81, 2.81, 2.81, 2.81, 2.81, 2.81, 2.81, 2.81, 3.18, 3.18, 3.18, 3.18, 3.18, 3.18]}, "guest_Voronoi_volume_A3": 16.9, "largest_move_of_the_host_A": 0.08, "guest_Bader_charge_e": 1.23}}], "at_the_boundary": [{"form": "in place of Mo, on the plane (the roomiest site)", "such_places_per_nm2": 3.95, "r²SCAN": {"site_without_the_guest": {"neighbours": "15 Mo at a mean 3.09 Å", "Voronoi_volume_A3": 18.9}, "guest_to_neighbours_A": {"Mo": [3.03, 3.03, 3.04, 3.04, 3.07, 3.07, 3.07, 3.08, 3.19, 3.19, 3.22, 3.22, 3.33, 3.58, 3.58]}, "guest_Voronoi_volume_A3": 21.0, "largest_move_of_the_host_A": 0.18, "guest_Bader_charge_e": 1.48, "segregation_energy_eV": -2.25}}, {"form": "in place of Mo, 2.2 Å from the plane", "such_places_per_nm2": 7.9, "r²SCAN": {"site_without_the_guest": {"neighbours": "12 Mo at a mean 2.89 Å", "Voronoi_volume_A3": 16.5}, "guest_off_that_site_A": 0.31, "guest_to_neighbours_A": {"Mo": [2.72, 2.72, 2.92, 2.92, 3.02, 3.02, 3.05, 3.09, 3.1, 3.19, 3.19, 3.37]}, "guest_Voronoi_volume_A3": 19.3, "largest_move_of_the_host_A": 0.29, "guest_Bader_charge_e": 1.31, "segregation_energy_eV": -0.87}}, {"form": "in place of Mo, 1.3 Å from the plane", "such_places_per_nm2": 7.9, "r²SCAN": {"site_without_the_guest": {"neighbours": "10 Mo at a mean 2.78 Å", "Voronoi_volume_A3": 16.1}, "guest_off_that_site_A": 0.44, "guest_to_neighbours_A": {"Mo": [2.51, 2.7, 2.7, 2.93, 2.94, 3.01, 3.01, 3.07]}, "guest_Voronoi_volume_A3": 18.8, "largest_move_of_the_host_A": 0.3, "guest_Bader_charge_e": 1.19, "segregation_energy_eV": -0.59}}, {"form": "on a site of Mo, whose atom it has pushed into a hole, on the plane", "such_places_per_nm2": 3.95, "r²SCAN": {"site_without_the_guest": {"neighbours": "15 Mo at a mean 3.09 Å", "Voronoi_volume_A3": 18.9}, "guest_to_neighbours_A": {"Mo": [2.75, 2.95, 2.96, 2.99, 3.09, 3.13, 3.13, 3.2, 3.24, 3.25, 3.26, 3.32, 3.34]}, "guest_Voronoi_volume_A3": 20.8, "largest_move_of_the_host_but_for_the_pushed_atom_A": 0.52, "guest_Bader_charge_e": 1.45, "segregation_energy_eV": -0.36}}, {"form": "in place of Mo, on the plane (the tightest site)", "such_places_per_nm2": 3.95, "r²SCAN": {"site_without_the_guest": {"neighbours": "13 Mo at a mean 2.84 Å", "Voronoi_volume_A3": 15.0}, "guest_to_neighbours_A": {"Mo": [2.72, 2.72, 2.72, 2.72, 2.85, 2.85, 2.86, 2.86, 3.07, 3.07, 3.18, 3.18, 3.24]}, "guest_Voronoi_volume_A3": 16.6, "largest_move_of_the_host_A": 0.15, "guest_Bader_charge_e": 1.14, "segregation_energy_eV": 0.51}}], "lowest_form": {"segregation_energy_eV": {"r²SCAN": -2.25, "PBEsol": -2.11, "RPBE": -2.13}, "agreement": "The methods agree on the sign. In r²SCAN, PBEsol and RPBE the boundary binds the guest. They span 0.14 eV, or 6% of the largest."}, "cohesion": {"method": "The cell is parted at the weakest cut that was found for the clean boundary (others may be as weak) by 13 Å of vacuum, with a dipole correction, and relaxed. The change in the work of separation is the guest's energy on the faces less that in its lowest form at the boundary (Rice and Wang's measure), so a positive one strengthens it and a negative one embrittles it. This is ideal brittle parting, with no plasticity, and it matters only as far as the guest gathers there. r²SCAN relaxed 2 of the potential's forms on the faces.", "lab_check": "This sort passed its lab check, of the sign of a guest's effect on cohesion in metals. Most of those measurements are loose, and the size of the change is unchecked.", "with_the_guest_in_its_lowest_form_on_or_just_under_either_face": {"form": "in place of Mo, 0.2 Å beyond the outermost plane of a face", "r²SCAN": {"site_without_the_guest": {"neighbours": "9 Mo at a mean 2.90 Å"}, "guest_off_that_site_A": 0.79, "guest_to_neighbours_A": {"Mo": [3.08, 3.08, 3.13, 3.13, 3.22, 3.22, 3.25, 3.37, 3.7]}, "largest_move_of_the_host_A": 0.09, "guest_Bader_charge_e": 1.43, "change_in_work_function_eV": -0.34, "segregation_energy_eV": -3.72}, "change_in_work_of_separation_eV_per_guest": {"r²SCAN": -1.47, "PBEsol": -1.43, "RPBE": -1.25}, "at_this_coverage": {"r²SCAN": {"J_m2": -0.31, "percent_of_the_clean_work": -6.3}}, "agreement": "The methods agree on the sign. In r²SCAN, PBEsol and RPBE it lowers the work of separation of the boundary. They span 0.22 eV, or 15% of the largest."}, "with_the_guest_left_where_that_cut_finds_it": "the same form"}, "structure": {"about": "The lowest form at the boundary, relaxed in r²SCAN, in Å, from the guest outwards. The boundary is normal to z.", "cell": [[4.726, 8.033, 0.0], [-4.726, 8.033, 0.0], [0.0, 0.0, 26.383]], "atoms": "Y 0.00 0.00 0.00; Mo -1.59 1.05 2.36; Mo 1.60 1.05 -2.36; Mo -1.61 1.05 -2.36; Mo 1.61 1.05 2.35; Mo -1.60 -2.02 1.67; Mo 1.61 -2.01 -1.67; Mo -1.61 -2.02 -1.67; Mo 1.62 -2.01 1.67; Mo -0.01 2.90 -1.32; Mo 0.01 2.90 1.33; Mo 3.21 -0.19 0.00; Mo -3.21 -0.19 0.00; Mo 0.00 -3.33 0.00; Mo 0.01 -0.79 3.49; Mo 0.00 -0.79 -3.49; Mo -3.15 -0.78 3.50; Mo 3.15 -0.78 -3.50; Mo -3.16 -0.78 -3.50; Mo 3.16 -0.78 3.50; Mo 0.00 2.29 -4.23; Mo 0.01 2.29 4.23; Mo -0.01 -3.88 -2.99; Mo 0.01 -3.88 2.99; Mo -1.58 4.69 0.00; Mo 1.58 4.69 0.00; Mo -1.57 4.20 2.99; Mo 1.58 4.20 -2.99; Mo -1.59 4.20 -2.99; Mo 1.59 4.19 2.99; Mo -1.56 -5.21 1.26; Mo 1.57 -5.21 -1.26; Mo 1.60 -5.21 1.26; Mo -1.59 -5.21 -1.26; Mo -1.57 0.44 5.39; Mo 1.57 0.44 -5.39; Mo -1.58 0.44 -5.39; Mo 1.58 0.44 5.39; Mo -1.57 -2.63 4.78; Mo 1.57 -2.63 -4.78; Mo -1.58 -2.63 -4.78; Mo 1.58 -2.63 4.78; Mo -3.14 2.29 4.19; Mo 3.15 2.29 -4.19; Mo -3.15 2.29 -4.19; Mo 3.16 2.29 4.19; Mo 0.01 6.07 1.61; Mo 0.00 6.07 -1.61; Mo 0.01 -1.40 6.62; Mo 0.00 -1.40 -6.63; Mo -1.57 3.55 6.01; Mo 1.57 3.55 -6.01; Mo -1.58 3.55 -6.01; Mo 1.58 3.55 6.01; Mo 0.00 5.41 -4.76; Mo 0.01 5.41 4.76; Mo 0.01 -7.04 2.23; Mo -0.01 -7.04 -2.23; Mo 0.00 1.68 -7.24; Mo 0.01 1.68 7.24; Mo -3.14 -1.40 6.63; Mo 3.15 -1.40 -6.63; Mo -3.15 -1.40 -6.63; Mo 3.16 -1.40 6.63; Mo 0.01 -4.48 6.01; Mo 0.00 -4.48 -6.02; Mo -3.14 1.68 7.22; Mo 3.15 1.68 -7.22; Mo -3.15 1.68 -7.22; Mo 3.16 1.68 7.22; Mo -1.57 -0.19 8.48; Mo 1.58 -0.18 -8.48; Mo -1.58 -0.18 -8.48; Mo 1.58 -0.19 8.47; Mo -1.57 -3.26 7.89; Mo 1.57 -3.26 -7.89; Mo -1.58 -3.26 -7.89; Mo 1.58 -3.26 7.89; Mo 0.00 4.78 -7.88; Mo 0.01 4.78 7.88; Mo 0.01 -7.58 5.36; Mo 0.00 -7.58 -5.36; Mo -1.57 2.94 9.04; Mo 1.58 2.94 -9.04; Mo -1.58 2.94 -9.04; Mo 1.58 2.94 9.04; Mo 0.00 -2.03 -9.75; Mo 0.00 -2.03 9.75; Mo 0.00 1.05 -10.23; Mo 0.00 1.05 10.23; Mo 0.01 -5.09 9.04; Mo 0.00 -5.09 -9.04; Mo -3.15 -2.03 9.76; Mo -3.15 -2.03 -9.76; Mo 3.15 -2.03 -9.76; Mo 3.16 -2.03 9.76; Mo -3.15 1.05 10.22; Mo 3.15 1.05 -10.22; Mo -3.15 1.05 -10.22; Mo 3.16 1.05 10.22; Mo 0.01 7.85 8.47; Mo 0.00 7.85 -8.47; Mo -1.57 -0.83 11.59; Mo 1.58 -0.83 11.59; Mo -1.57 -0.83 -11.59; Mo 1.58 -0.83 -11.59; Mo 1.58 -3.81 -11.01; Mo -1.58 -3.81 -11.01; Mo -1.57 -3.81 11.01; Mo 1.58 -3.81 11.01; Mo 0.00 4.22 -11.01; Mo 0.00 4.22 11.01; Mo -1.57 2.37 11.92; Mo 1.58 2.37 11.92; Mo -1.57 2.37 -11.92; Mo 1.58 2.37 -11.92; Mo 0.00 -5.66 11.92; Mo 0.00 -5.66 -11.92; Mo 0.00 0.53 13.19; Mo 0.00 -2.62 13.19; Mo -3.15 0.53 13.19; Mo 3.15 0.53 13.19; Mo 0.00 7.20 11.59; Mo 0.00 7.20 -11.59; Mo -3.15 -2.62 13.19; Mo 3.15 -2.62 13.19"}, "run_times": ["relaxations with the learned potential PET-MAD, which propose the guest's sites, 3 runs (126 to 128 atoms): 59 to 157 s each on 16 vCPUs (AMD EPYC, Intel Xeon).", "r²SCAN relaxation, 12 runs (126 to 129 atoms): 177 to 3,744 s each on 8 vCPUs (AMD EPYC, AMD EPYC 9755, Intel Xeon).", "r²SCAN single point, with a search for lower electronic states, in the DFT code, 2 runs (128 atoms): 340 to 455 s each on 16 vCPUs (AMD EPYC).", "PBEsol stresses of the perfect crystal, for its lattice, in the DFT code (1 atoms): 5 s on 16 vCPUs (AMD EPYC).", "PBEsol single point, with a search for lower electronic states, in the DFT code, 2 runs (128 atoms): 144 to 220 s each on 16 vCPUs (AMD EPYC, Intel Xeon).", "RPBE stresses of the perfect crystal, for its lattice, in the DFT code (1 atoms): 4 s on 16 vCPUs (AMD EPYC).", "RPBE single point, with a search for lower electronic states, in the DFT code, 2 runs (128 atoms): 100 to 201 s each on 16 vCPUs (AMD EPYC, Intel Xeon).", "r²SCAN single point, with a search for lower electronic states, in the DFT code, 2 runs (126 atoms): 40 to 65 s each on one H200.", "r²SCAN single point, with a search for lower electronic states, in the DFT code, 6 runs (126 to 127 atoms): 48 to 80 s each on one H100.", "PBEsol single point, with a search for lower electronic states, in the DFT code, 2 runs (126 atoms): 26 to 38 s each on one H100.", "PBEsol single point, with a search for lower electronic states, in the DFT code, 2 runs (126 atoms): 19 to 23 s each on one H200.", "RPBE single point, with a search for lower electronic states, in the DFT code, 2 runs (126 atoms): 30 to 32 s each on one H100.", "RPBE single point, with a search for lower electronic states, in the DFT code, 2 runs (126 atoms): 24 to 25 s each on one H200.", "r²SCAN relaxation (126 atoms): 16 s on one H200.", "r²SCAN relaxation, 3 runs (126 atoms): 26 to 28 s each on one H100."]}